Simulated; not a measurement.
{"reaction": "MoHCl3 + SiH4 → MoH2Cl2 + SiH3Cl", "what": "Exchange of ligands in the gas: Cl on Mo changes places with H on the Si of SiH4.", "about": "One reaction of two uncharged molecules in the gas. The first is a precursor for atomic layer or chemical vapour deposition, a fragment of one or the product of its earlier exchanges, and the other a co-reactant, etchant, by-product or radical that it may meet. Such reactions run where doses overlap, and are only analogues of those on a surface. The reaction was listed by rule, so the same pair may react faster in another way, and its molecules may never have been made. Each is taken as a monomer, though some, such as BH3 and many of Al's, dimerise. Formulas show which atoms are joined, and no multiple bonds.", "method": {"program": "PySCF 2.15.1, in Gaussian basis sets with density fitting. Elements beyond Kr have scalar-relativistic core potentials, and lighter ones no relativity.", "search": "The learned potential OrbMol-v2 searched each molecule's shapes, conformers and spins. It sought the path from random guesses with the bonds half made, and by drawing the free molecules together, and followed each saddle down on both sides. Isomers of one complex are taken to interconvert freely.", "structures": "The lowest few forms of each molecule and the lowest path's saddles were relaxed in ωB97X-D3(BJ), in def2-TZVP with def2-SVP on C and H. So were that path's intermediates, and the reactants' complex and the deepest one where the potential binds them by over 34 kJ/mol, in one whole spin. That functional also gave the harmonic vibrations (by finite differences), the dipoles, the Mayer bond orders and the Hirshfeld charges, whose free atoms are spherical, spin-restricted Hartree–Fock ones.", "energies": "Single points on those structures in def2-TZVPD, with no counterpoise correction. ωB97M-V is the main method, and each molecule has the spin that is lowest in it. Open shells are unrestricted, and so is a singlet saddle, pair's complex or molecule with a partly filled d shell, where ωB97X-D3(BJ) finds that lower. Those states were tested for stability only in that functional, from which the others start. The d⁰ molecules of Cr, Ru and Os were tested too, unless a doubt says otherwise, but are taken as open shells only where all four functionals prefer that by 8 kJ/mol or more, since exact exchange favours it. Other singlet molecules are restricted and untested. r²SCAN has no exact exchange, and usually puts barriers too low. Spin–orbit coupling is left out, but for the levels of free O, OH and halogen atoms, which are from separate first-order PBE0 runs in our DFT code.", "CCSD(T)": "On restricted Hartree–Fock orbitals with a frozen core, in def2-TZVPP, plus MP2's change on going to def2-QZVPP. It isn't extrapolated to a complete basis. Transition metals' outer s and p shells, and the d shells of Ga to Br and In to I, are correlated in these valence bases with no counterpoise correction, which overbinds their saddles and complexes (by up to 26 kJ/mol, or 39%, in a few tests in MP2).", "thermal_terms": "Ideal gases at 1 bar, of rigid rotors with unscaled harmonic vibrations, each in one conformer. The entropy of modes under about 100 cm⁻¹ is damped by Grimme's formula. All the methods share these terms.", "rates": "Transition-state theory from the free reactants over each saddle, with Eckart's tunnelling. That is in series with their meeting, as hard spheres 5 Å across, and with the products' parting, by detailed balance with such a meeting (or for a single product, with its falling apart at kT/h). They're forward rates, in the limit of high pressure, with any complex in a steady state. An error of 10 kJ/mol changes one eightfold at 300 °C. The shared entropies' error can be tenfold too, and isn't in the spread."}, "known_errors": ["Against measurements on small molecules, ωB97M-V missed three of our five marks. Its reaction enthalpies are off by 7 kJ/mol on average (8%) in 27 cases with no transition metal, which passed, and by 20 (24%) in 14 with one, which missed. Its 16 rates of abstraction are off threefold on average, which passed. Its 12 other rates are off twentyfold, and their changes between like cases by 106%, which missed. The worst are its only two of transition metals: Ti(NMe2)4 with NH3 is ten million times too slow, for no known reason, and Fe(CO)4 with H2, which changes spin, 20,000 times too fast. Its 20 activation energies are off by 7 kJ/mol (42%), which missed. In that order CCSD(T), which lacks that Ti case, is off by 6%, 16%, elevenfold, eightfold and 21%. Four more cases have no calculated rate. Nearly all the rates are of silanes and germanes, and none is of Mo, W, Ru, Rh or Ir, nor of an exchange between centres, a silylation, an addition to an oxo or a transfer of O.", "In 47 random cases with a rate, most of them small, a separate search from other random starts gave one over ten times higher in 1 (2%), by 300,000 times, and over ten times lower in 2.", "DFT refines only the potential's lowest saddle for a stage, unless that fails. "], "molecules": {"MoHCl3": {"spin": "triplet", "other_spins_over_it_kJ_mol": {"singlet, as one determinant that mixes spins (⟨S²⟩ is 1.00 in ωB97M-V), so the pure spin's gap can be twice this": {"ωB97M-V": 38.6, "PW6B95-D3(BJ)": 35.0, "PBE0-D3(BJ)": 37.9, "r²SCAN-D4": 42.8}}, "reacting_bonds": ["Mo–Cl 2.22 Å, order 1.10"], "charges_e": ["Mo +0.57"], "dipole_D": 0.32, "symmetry_number": 3}, "SiH4": {"spin": "singlet", "reacting_bonds": ["Si–H 1.48 Å, order 0.96"], "charges_e": ["Si +0.29"], "dipole_D": 0.0, "symmetry_number": 12}, "MoH2Cl2": {"spin": "triplet", "other_spins_over_it_kJ_mol": {"singlet, as one determinant that mixes spins (⟨S²⟩ is 0.92 in ωB97M-V), so the pure spin's gap can be twice this": {"ωB97M-V": 34.5, "PW6B95-D3(BJ)": 32.8, "PBE0-D3(BJ)": 35.4, "r²SCAN-D4": 39.8}}, "reacting_bonds": ["Mo–H 1.67 Å, order 0.98"], "charges_e": ["Mo +0.56"], "dipole_D": 0.39, "symmetry_number": 2}, "SiH3Cl": {"spin": "singlet", "reacting_bonds": ["Si–Cl 2.05 Å, order 1.13"], "charges_e": ["Si +0.34"], "dipole_D": 1.34, "symmetry_number": 3}}, "reaction_enthalpy_at_298_K_kJ_mol": {"ωB97M-V": 49.8, "PW6B95-D3(BJ)": 59.0, "PBE0-D3(BJ)": 57.3, "r²SCAN-D4": 61.7, "CCSD(T)": 60.7, "range": "11.9 kJ/mol, 21% of their mean size", "signs": "agree"}, "of_which_zero_point_kJ_mol": -1.0, "reaction_entropy_at_298_K_J_mol_K": 20.6, "ωB97M-V_reaction_free_energy_at_1_bar_kJ_mol": {"100 °C": 41.8, "200 °C": 39.2, "300 °C": 36.5, "400 °C": 33.7}, "paths": [{"whole_spin": "triplet", "tries": 216, "path": "The lowest found. A lower one may exist.", "stages": [{"saddle_between": "the reactants' complex and the products' complex, by descents in DFT", "imaginary_mode_cm-1": "244i", "enthalpy_over_the_free_reactants_at_298_K_kJ_mol": {"ωB97M-V": 88.9, "PW6B95-D3(BJ)": 83.9, "PBE0-D3(BJ)": 77.3, "r²SCAN-D4": 84.6, "CCSD(T)": 88.3, "range": "11.6 kJ/mol, 14% of their mean size", "signs": "agree"}, "of_which_zero_point_kJ_mol": 7.1, "entropy_at_298_K_J_mol_K": -136.7, "parting": ["Mo–Cl 2.39 Å, order 0.65", "Si–H 1.74 Å, order 0.37"], "forming": ["Mo–H 1.74 Å, order 0.52", "Si–Cl 2.33 Å, order 0.62"], "other_bonds_between_the_two": ["Mo–Si 2.96 Å, order 0.28"], "charge_on_the_first_reactants_atoms_e": 0.01, "spin_on_them": 1.94, "structure_Å": "Mo 0.00 0.00 0.00; Cl 2.12 -0.30 -0.77; Cl 0.01 -2.01 1.29; Cl -0.70 2.09 0.41; H -0.65 -0.40 -1.45; Si -2.17 -1.25 1.58; H -2.60 0.11 2.01; H -2.14 -2.02 2.85; H -1.67 -0.48 0.10; H -3.10 -1.96 0.67"}], "lowest_complexes_found": [{"what": "the reactants' complex", "enthalpy_over_the_free_reactants_at_298_K_kJ_mol": {"ωB97M-V": -11.5, "PW6B95-D3(BJ)": -12.3, "PBE0-D3(BJ)": -13.9, "r²SCAN-D4": -10.6, "range": "3.3 kJ/mol, 27% of their mean size", "signs": "agree"}, "entropy_at_298_K_J_mol_K": -114.9, "parting": ["Mo–Cl 2.24 Å, order 1.07", "Si–H 1.50 Å, order 0.81"], "forming": ["Mo–H 2.26 Å, order 0.13", "Si–Cl 3.46 Å, order 0.00"], "charge_on_the_first_reactants_atoms_e": -0.04, "spin_on_them": 1.98}]}], "rates": {"°C": [100, 200, 300, 400], "log10_rate_constant_cm3_per_molecule_and_s": {"ωB97M-V": [-26.0, -23.3, -21.4, -20.1], "PW6B95-D3(BJ)": [-25.3, -22.7, -21.0, -19.7], "PBE0-D3(BJ)": [-24.4, -22.0, -20.4, -19.2], "r²SCAN-D4": [-25.4, -22.8, -21.0, -19.8], "CCSD(T)": [-25.9, -23.2, -21.4, -20.1], "range": [1.6, 1.3, 1.0, 0.9]}, "ωB97M-V_log10_chance_per_collision": [-16.7, -13.9, -12.1, -10.9], "ωB97M-V_limited_at_300_°C_by": "a saddle", "ωB97M-V_tunnelling_factor_at_the_highest_saddle": [1.0, 1.0, 1.0, 1.0]}, "run_times": ["search over shapes, conformers and spins, with the learned potential OrbMol-v2, 4 runs (5 atoms): 12 to 18 s each on 4 vCPUs (AMD EPYC, Intel Xeon).", "ωB97X-D3(BJ) relaxations and vibrations, and single points in four functionals, in PySCF, 2 runs (5 atoms): 690 to 934 s each on 16 vCPUs (AMD EPYC, Intel Xeon).", "ωB97X-D3(BJ) relaxations and vibrations, and single points in four functionals, in PySCF, 2 runs (5 atoms): 24 to 37 s each on 4 vCPUs (AMD EPYC).", "search for a reaction's path, with the learned potential OrbMol-v2, 2 runs (10 atoms): 208 to 415 s each on 16 vCPUs (AMD EPYC, Intel Xeon).", "ωB97X-D3(BJ) saddle search and vibrations, and single points in four functionals, in PySCF (10 atoms): 1,821 s on 8 vCPUs (AMD EPYC).", "ωB97X-D3(BJ) relaxation of a complex, its vibrations, and single points in four functionals, in PySCF (10 atoms): 1,194 s on 8 vCPUs (AMD EPYC).", "CCSD(T) in a triple-zeta basis, and MP2 in that and a quadruple-zeta one, in PySCF (10 atoms): 6,742 s on 16 vCPUs (Intel Xeon).", "CCSD(T) in a triple-zeta basis, and MP2 in that and a quadruple-zeta one, in PySCF, 2 runs (5 atoms): 526 to 897 s each on 8 vCPUs (AMD EPYC, Intel Xeon).", "CCSD(T) in a triple-zeta basis, and MP2 in that and a quadruple-zeta one, in PySCF, 2 runs (5 atoms): 24 to 38 s each on 4 vCPUs (AMD EPYC)."]}